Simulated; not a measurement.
{"formula": "Bi3Te2S", "space_group": "P-3m1", "property": "Bader charges", "method": {"name": "r²SCAN+rVV10, with Bader's analysis of the density", "program": "our DFT code", "known_error": "In our tests on over 100 crystals, our DFT code's and VASP's mean charges of an element differed by 0.01 e in the median, and by about 0.3 e at most, in perchlorates, where our DFT code's match a calculation with all the electrons."}, "notes": ["Sites are numbered by element in the order of the structure's list, and are given only where an element's atoms differ by 0.05 e or more.", "A Bader charge is not an oxidation state: in a salt it's usually smaller, and in an alloy it also counts how the atoms share the space.", "Our own script averages the atoms' charges, and gives any maximum of the density on a bond between two like atoms of a non-metal or metalloid to those atoms.", "Electrons between the atoms, as in an electride, count as an atom's unless the density has a maximum there.", "The values leave out spin–orbit coupling.", "The remaining notes are on the crystal's structure and ground state.", "A crystal with this formula and space group has been made, but this one began from another, predicted structure, and needn't have the same arrangement of atoms."], "caution": "The crystal's structure or ground state is in some doubt; see the notes after the results.", "values": {"mean_charges_e": {"Bi": 0.64, "Te": -0.46, "S": -1.0}, "charges_of_unlike_sites_e": {"Bi1": 0.94, "Bi2": 0.93, "Bi3": 0.06}, "mean_basin_volumes_Å3": {"Bi": 29.1, "Te": 40.2, "S": 27.0}}, "structure": {"cell": {"a": 4.303, "c": 24.267}, "sites": [["Bi", "2c", 0, 0, 0.136], ["Bi", "2d", "1/3", "2/3", 0.2761], ["Bi", "2d", "1/3", "2/3", 0.5351], ["Te", "2c", 0, 0, 0.3488], ["Te", "2d", "1/3", "2/3", 0.0639], ["S", "2d", "1/3", "2/3", 0.7934]], "relaxed_in": "r²SCAN+rVV10", "starting_structure": "a guess, made by putting other elements into another crystal's structure, and relaxing or resizing it with learned potentials"}, "ground_state": {"method": "r²SCAN+rVV10", "program": "our DFT code", "energy_above_hull_meV_per_atom": 4, "magnetic_order": "none"}, "notes_on_the_results": {"notes": ["The remaining notes are on the crystal's structure and ground state.", "The ground state's bands, in r²SCAN+rVV10, touch or overlap only slightly, and that functional can close a real gap."]}, "run_times": {"this_property": ["Our DFT code, r²SCAN+rVV10 single point with Bader charges (12 atoms, 288 k-points): 23 s on 16 vCPUs (AMD EPYC)."]}}